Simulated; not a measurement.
{"formula": "FrLaMnTe3", "space_group": "Cmcm", "property": "orbital make-up of the electronic states", "method": {"name": "r²SCAN+rVV10, with Löwdin's projections of the states", "program": "our DFT code", "known_error": "In our tests on 61 crystals, our DFT code and VASP agreed within 0.05 eV on a centre and 1 point on a share nine times in ten, but another choice of orbitals often changes a share by 10 to 60% of itself, and typically moves a centre by 0.1 eV, or by 0.3 for an early metal's d and 0.7 for a metal's p."}, "notes": ["Our DFT code projects the states on free atoms' orbitals, made orthogonal by Löwdin's method, and our own script averages over energy, so counts and shares are approximate.", "A shell's centre is the mean energy of the middle 80% of its filled states, over all its element's atoms, and its marks are the means around their 10% and 90% points. Its count includes its share of the bonds, so a formally empty shell has one too.", "Energies are from the valence-band top, and states are counted down to −12 eV, or −17 for La 5d, Te 5s and Te 5p. A shell may have gaps between its marks, so its centre is a mean and needn't be a level. Weight in a distant band can pull a mark far out, and the centre too.", "The shares of the highest filled and the lowest empty state are means over any states that are degenerate with them. Those within 0.3 eV can differ, since a flatter band nearby can outweigh that state.", "The rest of the states lies in shells that aren't named, such as most elements' outer s, or in no orbital, as between the atoms. Most metals' empty p shells aren't projected on, so their neighbours' counts and shares take in part of that weight.", "The d shell of La is wide enough to take in part of the neighbours' states, so its weight in the filled states can be too high.", "The f shell of La is empty in the free atom, so its count is mixed in from other states, and its weight in the filled states depends much on the projection.", "r²SCAN puts the empty f levels of La too low, so their share of the lowest empty states can be too high.", "These states are calculated without spin–orbit coupling, which would split Te 5p.", "The remaining notes are on the crystal's structure and ground state.", "Nearly all the compounds of Fr from which the hull is built are copies of like elements' compounds, so a missing competing phase is likelier than usual.", "Without a U, the gap in r²SCAN+rVV10 of a compound with moments on an open d shell can be several times too narrow.", "With spin–orbit coupling a gap in r²SCAN+rVV10 is usually too narrow, so it needn't be nearer the real one than the gap without.", "r²SCAN+rVV10 can choose the wrong magnetic order, or give one to a crystal that really has none."], "caution": "The crystal's structure or ground state is in some doubt; see the notes after the results.", "values": {"filled_shells": {"La 5d": {"electrons_per_atom": 1.9, "centre_eV": null, "lower_mark_eV": null, "upper_mark_eV": -0.7}, "La 4f": {"electrons_per_atom": 0.2, "centre_eV": -0.74, "lower_mark_eV": -3.2, "upper_mark_eV": -0.1}, "Mn 3d": {"electrons_per_atom": 5.4, "centre_eV": -2.8, "lower_mark_eV": -3.3, "upper_mark_eV": -0.9}, "Te 5s": {"electrons_per_atom": 1.8, "centre_eV": -9.97, "lower_mark_eV": -10.5, "upper_mark_eV": -8.7}, "Te 5p": {"electrons_per_atom": 4.8, "centre_eV": -1.44, "lower_mark_eV": -3.0, "upper_mark_eV": -0.3}}, "shares_within_0.3_eV_of_the_valence_band_top_percent": {"Te 5p": 80, "Mn 3d": 10, "La 4f": 4, "La 5d": 2, "the rest": 3}, "shares_within_0.3_eV_of_the_conduction_band_bottom_percent": {"Mn 3d": 42, "La 5d": 36, "La 4f": 6, "Te 5p": 6, "the rest": 9}, "shares_of_the_highest_filled_state_percent": {"Te 5p": 81, "Mn 3d": 10, "La 4f": 3, "La 5d": 1, "the rest": 4}, "shares_of_the_lowest_empty_state_percent": {"La 5d": 43, "Mn 3d": 42, "La 4f": 5, "Te 5p": 3, "the rest": 7}}, "structure": {"cell": {"a": 4.61, "b": 16.871, "c": 12.258}, "sites": [["Fr", "4c", 0, 0.2592, 0.25], ["La", "4a", 0, 0, 0], ["Mn", "4c", 0, 0.5406, 0.25], ["Te", "4c", 0, 0.9454, 0.25], ["Te", "8f", 0, 0.3742, 0.5627]], "relaxed_in": "r²SCAN+rVV10", "starting_structure": "a guess, made by putting other elements into a structure that a learned potential had relaxed, and scaling its cell"}, "ground_state": {"method": "r²SCAN+rVV10", "program": "our DFT code", "energy_above_hull_meV_per_atom": 9, "magnetic_order": "antiferromagnetic"}, "notes_on_the_results": {"notes": ["Part of La 5d lies far down, among the s bands, which pull its lower mark down to −8.6 eV, and can pull its centre too, which comes out at −2.25 eV, so neither is given as a value.", "The remaining notes are on the crystal's structure and ground state.", "The ground state's band edges weren't searched for again with spin–orbit coupling, so its gap with that may be too wide."]}, "run_times": {"this_property": ["Our DFT code, r²SCAN+rVV10 single point with density of states (24 atoms, 3×3×3 k-mesh, 245-point k-mesh for the density of states, spin-polarised): 5.7 min on 16 vCPUs (Intel Xeon)."]}}